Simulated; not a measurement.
{"formula": "CaNiIn6", "space_group": "P4/mmm", "property": "Bader charges", "method": {"name": "r²SCAN, with Bader's analysis of the density", "program": "our DFT code", "known_error": "In our tests on over 100 crystals, our DFT code's and VASP's mean charges of an element differed by 0.01 e in the median, and by about 0.3 e at most, in perchlorates, where our DFT code's match a calculation with all the electrons."}, "notes": ["Sites are numbered by element in the order of the structure's list, and are given only where an element's atoms differ by 0.05 e or more.", "A Bader charge is not an oxidation state: in a salt it's usually smaller, and in an alloy it also counts how the atoms share the space.", "Our own script averages the atoms' charges, and gives any maximum of the density on a bond between two like atoms of a non-metal or metalloid to those atoms.", "Electrons between the atoms, as in an electride, count as an atom's unless the density has a maximum there."], "values": {"mean_charges_e": {"Ca": 1.4, "Ni": -0.55, "In": -0.14}, "charges_of_unlike_sites_e": {"In1": -0.66, "In2": 0.12}, "mean_basin_volumes_Å3": {"Ca": 16.9, "Ni": 16.4, "In": 26.8}}, "structure": {"cell": {"a": 4.487, "c": 9.639}, "sites": [["Ca", "1a", 0, 0, 0], ["Ni", "1b", 0, 0, 0.5], ["In", "2h", 0.5, 0.5, 0.1433], ["In", "4i", 0, 0.5, 0.3435]], "relaxed_in": "r²SCAN", "starting_structure": "a guess, made by putting other elements into a known structure and scaling its cell"}, "ground_state": {"method": "r²SCAN", "program": "our DFT code", "energy_above_hull_meV_per_atom": 43, "magnetic_order": "none"}, "run_times": {"this_property": ["Our DFT code, r²SCAN single point with Bader charges (8 atoms, 486 k-points): 28 s on 4 vCPUs (AMD EPYC)."]}}